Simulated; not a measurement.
{"material": "P-3m1 Ge₂Sb₂Te₅(0001) on P6₃/mmc Na₃As(0001)", "family": "junctions of semiconductors and insulators", "design": {"substrate": "Na3As", "film": "Ge2Sb2Te5", "fit": 1}, "method": "One abrupt interface between two stoichiometric slabs in vacuum, at 0 K, with the film strained to the substrate. Indices are on the axes of each space group's standard setting. Each crystal was relaxed beforehand in r²SCAN+rVV10 in VASP. The learned potential PET-MAD ranked its faces and endings, and with D3 chose the arrangement, and but for magnetic metals and some other magnets set the film's thinning and inner displacements and each slab's far face, which DFT holds as they are. r²SCAN+rVV10 in our DFT code (PAW, 480 eV, dipole correction) relaxed up to 6 Å on each side of the interface, and the same atoms of each slab alone, for up to three pairs of endings. The values are those of the pair with the highest work of separation less the cost of its two cuts, which is the potential's less what the bare slabs gain in DFT. Band edges are those of the unstrained bulk crystals in HSE06, plus any spin–orbit shift from r²SCAN in VASP, lined up by the atoms' potentials in each slab's middle, and followed to the interface along any field there.", "check_against_measurements": {"summary": "The valence offsets were compared with published measurements on 103 pairs, whatever face was measured, and the conduction offsets on 40, many of them derived from measured gaps. They were 0.91 and 0.93 eV off (root mean square). Half of the valence offsets were within 0.38 eV, but 19 missed by over 1 eV, and the worst by 3.9 eV. Sorted afterwards, those with a face that is said to be made neutral by a partly filled plane, or with a warning of a field, did no better than predicting no change, and those with a gap of over 6 eV were about 1.2 eV off. The work and the dipole are unchecked. About a fifth of the library was added after this comparison: most of its magnets, ordered alloys and semimetals, every crystal of over 24 atoms, and those with Pr, Nd or a noble gas.", "properties": {"valence offset": {"bar": "missed, with a mean error in a change of 0.92 eV, against a bar of 0.35 and 1.76 for predicting no change", "least_change_taken_as_resolved": "0.95 eV"}, "conduction offset": {"bar": "missed, with a mean error in a change of 0.70 eV, against a bar of 0.35 and 1.42 for predicting no change", "least_change_taken_as_resolved": "0.95 eV"}}}, "warnings": ["Spin–orbit coupling may close or invert Ge₂Sb₂Te₅'s gap, which these edges don't allow for, so they may be out by a few tenths of an eV.", "Ge₂Sb₂Te₅ is a small ordered cell, which stands for a crystal whose mixed atoms are usually disordered. Its gap and band edges may differ from a random one's by a few tenths of an eV.", "Nothing tests how far the two crystals would react in time, or whether this interface could be grown. Other faces, endings or oxygen contents can give very different values."], "caution": "Some of these results are doubtful; see the notes after them.", "substrate": {"formula": "Na3As", "space_group": "P6_3/mmc", "lattice_lengths_A": [5.011, 5.011, 8.929], "face": "(0001)", "cells_in_the_ending": 1, "outer_planes_before_relaxing": "Na, NaAs at 1.5 Å", "on_the_relaxed_bare_face": "each element's outermost atom lies at a depth of 0.0 Å for Na and 1.5 Å for As", "hse06_gap_eV": 0.72, "r2scan_rvv10_gap_without_spin_orbit_coupling_eV": 0.69, "spin_orbit_coupling_included": true, "bare_ionisation_energy_eV": 2.85, "bare_electron_affinity_eV": 2.13}, "film": {"formula": "Ge2Sb2Te5", "space_group": "P-3m1", "lattice_lengths_A": [4.243, 4.243, 17.33], "face": "(0001)", "cells_in_the_ending": 1, "outer_planes_before_relaxing": "Te, Sb at 1.7 Å", "on_the_relaxed_bare_face": "each element's outermost atom lies at a depth of 0.0 Å for Te, 1.7 Å for Sb and 5.3 Å for Ge", "note": "The lattice lengths are the unstrained crystal's, and the bare levels the strained film's.", "hse06_gap_eV": 0.33, "r2scan_rvv10_gap_without_spin_orbit_coupling_eV": 0.37, "spin_orbit_coupling_included": true, "bare_ionisation_energy_eV": 4.79, "bare_electron_affinity_eV": 4.45}, "fit": "4 cells of Ge₂Sb₂Te₅(0001) on 3 of Na₃As(0001), with [2-1-10] along [1-100], in 65.2 Å² and 132 atoms; the film is strained by +2.3% and +2.3% in the plane and −2.2% along its normal", "values": {"valence_offset_eV": -0.1, "conduction_offset_eV": -0.49, "work_of_separation_J_per_m2": 0.47, "shortest_distance_across_A": 3.17, "interface_dipole_eV": 1.83, "alignment": "between types I and II, as the two valence edges are nearly level"}, "standard_errors": {}, "definitions": {"valence_offset_eV": "The film's valence edge less the substrate's.", "conduction_offset_eV": "The film's conduction edge less the substrate's.", "work_of_separation_J_per_m2": "The energy to part the interface into two relaxed slabs, with the film still strained.", "shortest_distance_across_A": "The shortest distance between an atom of the substrate and one of the film.", "interface_dipole_eV": "How far joining raises the film's levels against the substrate's, from where a common vacuum level puts them."}, "search": ["the learned potential PET-MAD, with D3's dispersion, relaxed 32 placings, and has a work of separation of 0.61 J/m² for this one", "Na₃As ends, before relaxing and in one cell of its face, in Na, NaAs at 1.5 Å", "Ge₂Sb₂Te₅ ends, before relaxing and in one cell of its face, in Te, Sb at 1.7 Å"], "other_endings": [], "bonding": "shortest distance across 3.17 Å (Te–Na, the film's atom first); contacts within 1.17 times their covalent radii and 0.7 Å of both atoms' shortest: Te–Na 9.2 per nm² at 3.17–3.23 Å", "structure": {"cell_A": [[0.0, 8.679, 0.0], [-7.516, -4.339, 0.0], [0.0, 0.0, 67.2]], "symbols": "Na Na As Na Na Na As Na Na Na As Na Na Na As Na Na Na As Na Na Na As Na Na Na As Na Na Na As Na Na Na As Na Na Na As Na Na Na As Na Na Na As Na Na Na As Na Na Na As Na Na Na As Na Te Sb Te Ge Te Ge Te Sb Te Te Sb Te Ge Te Ge Te Sb Te Te Sb Te Ge Te Ge Te Sb Te Te Sb Te Ge Te Ge Te Sb Te Te Sb Te Ge Te Ge Te Sb Te Te Sb Te Ge Te Ge Te Sb Te Te Sb Te Ge Te Ge Te Sb Te Te Sb Te Ge Te Ge Te Sb Te", "substrate_atoms": 60, "positions_from_the_learned_potential_A": [[-5.01, 2.89, 6.54], [-5.01, -0.0, 8.05], [-2.5, 1.44, 7.97], [-5.02, 2.89, 9.54], [-2.52, 1.44, 10.96], [-5.01, 0.0, 12.48], [-5.01, 2.89, 12.48], [-2.51, 1.45, 13.99], [-5.01, 2.89, 15.43], [-5.01, 0.0, 16.94], [-2.51, 1.45, 16.94], [-5.01, 2.89, 18.45], [-2.51, 1.45, 19.89], [-5.01, 0.0, 21.4], [-5.01, 2.89, 21.4], [-2.46, 1.41, 22.9], [-4.79, 2.79, 24.48], [-5.0, 0.01, 26.42], [-2.43, 1.41, 25.77], [-5.64, 3.27, 27.42], [-7.51, -1.45, 6.54], [-7.51, 4.34, 8.05], [-5.01, 5.78, 7.97], [-0.01, 2.89, 9.54], [-5.02, -2.89, 10.96], [0.0, 0.0, 12.48], [-0.0, 2.89, 12.48], [-5.01, -2.89, 13.99], [-0.0, 2.89, 15.43], [0.0, 0.0, 16.94], [-5.01, -2.89, 16.94], [-0.0, 2.89, 18.45], [-5.01, -2.89, 19.89], [0.0, 0.0, 21.4], [-0.0, 2.89, 21.4], [-5.05, -2.9, 22.9], [-0.01, 3.14, 24.48], [-7.51, -4.34, 25.04], [-5.08, 5.74, 25.77], [-7.5, -2.17, 27.42], [-2.5, -1.45, 6.54], [-2.5, 4.34, 8.05], [-7.52, 1.44, 7.97], [-2.51, 7.23, 9.54], [-0.01, 5.78, 10.96], [-2.51, 4.34, 12.48], [-2.51, 7.23, 12.48], [-0.0, 5.79, 13.99], [-2.51, 7.23, 15.43], [-2.51, 4.34, 16.94], [-0.0, 5.79, 16.94], [-2.51, 7.23, 18.45], [-0.0, 5.79, 19.89], [-2.51, 4.34, 21.4], [-2.51, 7.23, 21.4], [-7.5, 1.5, 22.9], [-2.71, 7.1, 24.49], [-2.5, 4.35, 26.47], [-7.51, 1.54, 25.77], [-1.84, -1.06, 27.43], [-2.47, 0.03, 60.66], [-4.98, 0.03, 59.0], [-3.73, 2.2, 57.02], [-2.48, 0.03, 55.39], [-4.98, 0.03, 53.7], [-3.73, 2.2, 52.01], [-2.47, 0.03, 50.38], [-4.98, 0.03, 48.4], [-3.73, 2.2, 46.73], [-2.47, 0.03, 43.71], [-4.98, 0.03, 42.05], [-3.73, 2.2, 40.07], [-2.48, 0.03, 38.44], [-4.98, 0.03, 36.75], [-3.73, 2.2, 35.06], [-2.48, 0.01, 33.38], [-4.98, 0.02, 31.43], [-3.72, 2.19, 29.74], [-2.47, 4.37, 60.66], [-4.98, 4.37, 59.0], [-3.73, -2.14, 57.02], [-2.48, 4.37, 55.39], [-4.98, 4.37, 53.7], [-3.73, -2.14, 52.01], [-2.47, 4.37, 50.38], [-4.98, 4.37, 48.4], [-3.73, -2.14, 46.73], [-2.47, 4.37, 43.71], [-4.98, 4.37, 42.05], [-3.73, -2.14, 40.07], [-2.48, 4.37, 38.44], [-4.98, 4.37, 36.75], [-3.73, -2.14, 35.06], [-2.48, 4.37, 33.37], [-4.94, 4.25, 31.47], [-3.74, -2.15, 29.73], [-6.23, -2.14, 60.66], [-1.22, 2.2, 59.0], [-7.48, 0.03, 57.02], [-6.23, -2.14, 55.39], [-1.22, 2.2, 53.7], [-7.49, 0.03, 52.01], [-6.23, -2.14, 50.38], [-1.22, 2.2, 48.4], [-7.48, 0.03, 46.73], [-6.23, -2.14, 43.71], [-1.22, 2.2, 42.05], [-7.48, 0.03, 40.07], [-6.23, -2.14, 38.44], [-1.22, 2.2, 36.75], [-7.49, 0.03, 35.06], [-6.24, -2.12, 33.38], [-1.14, 2.28, 31.47], [-7.48, 0.04, 29.74], [-6.23, 2.2, 60.66], [-1.22, 6.54, 59.0], [-7.48, -4.31, 57.02], [-6.23, 2.2, 55.39], [-1.22, 6.54, 53.7], [-7.49, -4.31, 52.01], [-6.23, 2.2, 50.38], [-1.22, 6.54, 48.4], [-7.48, -4.31, 46.73], [-6.23, 2.2, 43.71], [-1.22, 6.54, 42.05], [-7.48, -4.31, 40.07], [-6.23, 2.2, 38.44], [-1.22, 6.54, 36.75], [-7.49, -4.31, 35.06], [-6.21, 2.2, 33.37], [-1.34, 6.57, 31.47], [-7.48, -4.31, 29.81]], "relaxed_positions_A": [[-5.01, 2.89, 6.54], [-5.01, -0.0, 8.05], [-2.5, 1.44, 7.97], [-5.02, 2.89, 9.54], [-2.52, 1.44, 10.96], [-5.01, 0.0, 12.48], [-5.01, 2.89, 12.48], [-2.51, 1.45, 13.99], [-5.01, 2.89, 15.43], [-5.01, 0.0, 16.94], [-2.51, 1.45, 16.94], [-5.01, 2.89, 18.45], [-2.51, 1.45, 19.89], [-5.01, 0.0, 21.4], [-5.01, 2.89, 21.4], [-2.46, 1.41, 22.89], [-4.79, 2.79, 24.46], [-4.99, 0.0, 26.45], [-2.42, 1.42, 25.83], [-5.65, 3.27, 27.44], [-7.51, -1.45, 6.54], [-7.51, 4.34, 8.05], [-5.01, 5.78, 7.97], [-0.01, 2.89, 9.54], [-5.02, -2.89, 10.96], [0.0, 0.0, 12.48], [0.0, 2.89, 12.48], [-5.01, -2.89, 13.99], [0.0, 2.89, 15.43], [0.0, 0.0, 16.94], [-5.01, -2.89, 16.94], [0.0, 2.89, 18.45], [-5.01, -2.89, 19.89], [0.0, 0.0, 21.4], [0.0, 2.89, 21.4], [-5.06, -2.91, 22.89], [-0.02, 3.14, 24.46], [-7.51, -4.33, 25.04], [-5.08, 5.75, 25.83], [-7.5, -2.16, 27.44], [-2.5, -1.45, 6.54], [-2.5, 4.34, 8.05], [-7.52, 1.44, 7.97], [-2.51, 7.23, 9.54], [-0.01, 5.78, 10.96], [-2.51, 4.34, 12.48], [-2.51, 7.23, 12.48], [0.0, 5.79, 13.99], [-2.51, 7.23, 15.43], [-2.51, 4.34, 16.94], [0.0, 5.79, 16.94], [-2.51, 7.23, 18.45], [0.0, 5.79, 19.89], [-2.51, 4.34, 21.4], [-2.51, 7.23, 21.4], [-7.51, 1.5, 22.89], [-2.71, 7.11, 24.47], [-2.5, 4.35, 26.49], [-7.51, 1.53, 25.84], [-1.84, -1.05, 27.45], [-2.48, 0.01, 60.66], [-4.99, 0.02, 59.0], [-3.74, 2.18, 57.02], [-2.49, 0.01, 55.39], [-4.99, 0.01, 53.7], [-3.74, 2.18, 52.01], [-2.48, 0.01, 50.38], [-4.99, 0.02, 48.4], [-3.74, 2.18, 46.74], [-2.48, 0.01, 43.71], [-4.99, 0.01, 42.05], [-3.74, 2.18, 40.07], [-2.49, 0.01, 38.44], [-4.99, 0.01, 36.75], [-3.74, 2.18, 35.06], [-2.48, 0.02, 33.38], [-5.0, -0.0, 31.41], [-3.69, 2.19, 29.7], [-2.48, 4.35, 60.66], [-4.99, 4.35, 59.0], [-3.74, -2.16, 57.02], [-2.49, 4.35, 55.39], [-4.99, 4.35, 53.7], [-3.74, -2.16, 52.01], [-2.48, 4.35, 50.38], [-4.99, 4.36, 48.4], [-3.74, -2.16, 46.74], [-2.48, 4.35, 43.71], [-4.99, 4.35, 42.05], [-3.74, -2.16, 40.07], [-2.49, 4.35, 38.44], [-4.99, 4.35, 36.75], [-3.74, -2.16, 35.06], [-2.48, 4.37, 33.4], [-4.96, 4.22, 31.49], [-3.76, -2.16, 29.71], [-6.24, -2.16, 60.66], [-1.23, 2.18, 59.0], [-7.49, 0.01, 57.02], [-6.24, -2.16, 55.39], [-1.23, 2.18, 53.7], [-7.5, 0.01, 52.01], [-6.24, -2.16, 50.38], [-1.23, 2.19, 48.4], [-7.49, 0.01, 46.74], [-6.24, -2.16, 43.71], [-1.23, 2.18, 42.05], [-7.5, 0.01, 40.07], [-6.24, -2.16, 38.44], [-1.23, 2.18, 36.75], [-7.5, 0.01, 35.06], [-6.24, -2.12, 33.38], [-1.16, 2.26, 31.49], [-7.48, 0.09, 29.7], [-6.24, 2.18, 60.66], [-1.23, 6.52, 59.0], [-7.49, -4.33, 57.02], [-6.24, 2.18, 55.39], [-1.23, 6.52, 53.7], [-7.5, -4.32, 52.01], [-6.24, 2.18, 50.38], [-1.23, 6.52, 48.4], [-7.49, -4.33, 46.74], [-6.24, 2.18, 43.71], [-1.23, 6.52, 42.05], [-7.5, -4.33, 40.07], [-6.24, 2.18, 38.44], [-1.23, 6.52, 36.75], [-7.5, -4.32, 35.06], [-6.22, 2.2, 33.39], [-1.36, 6.54, 31.49], [-7.48, -4.3, 29.84]], "largest_force_eV_per_A": 0.011}, "notes_on_the_results": {"warnings": ["The joined cell has next to no gap in r²SCAN, so the offsets depend on how the states there are filled."]}, "run_times": ["structure search with the learned potential PET-MAD and D3 (132 atoms): 155 s on 16 vCPUs (AMD EPYC).", "r²SCAN+rVV10 potentials and edges of a bulk crystal in our DFT code, 2 runs (8 to 9 atoms): 5 to 9 s each on 16 vCPUs (AMD EPYC).", "HSE06 band edges of a bulk crystal in our DFT code, 2 runs (8 to 9 atoms): 8 to 17 s each on 16 vCPUs (AMD EPYC, Intel Xeon).", "r²SCAN+rVV10 relaxation of a slab in our DFT code, 3 runs (60 to 132 atoms): 40 to 1,053 s each on 16 vCPUs (Intel Xeon).", "r²SCAN+rVV10 single point of a slab in our DFT code, 3 runs (60 to 132 atoms): 67 to 1,186 s each on 16 vCPUs (Intel Xeon)."]}